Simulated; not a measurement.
{"material": "F-43m BAs(110) on Cmcm TlI(010)", "family": "junctions of semiconductors and insulators", "design": {"substrate": "TlI", "film": "BAs", "fit": 1}, "method": "One abrupt interface between two stoichiometric slabs in vacuum, at 0 K, with the film strained to the substrate. Indices are on the axes of each space group's standard setting. Each crystal was relaxed beforehand in r²SCAN+rVV10 in VASP. The learned potential PET-MAD ranked its faces and endings, and with D3 chose the arrangement, and but for magnetic metals and some other magnets set the film's thinning and inner displacements and each slab's far face, which DFT holds as they are. r²SCAN+rVV10 in our DFT code (PAW, 480 eV, dipole correction) relaxed up to 6 Å on each side of the interface, and the same atoms of each slab alone, for up to three pairs of endings. The values are those of the pair with the highest work of separation less the cost of its two cuts, which is the potential's less what the bare slabs gain in DFT. Band edges are those of the unstrained bulk crystals in HSE06, plus any spin–orbit shift, lined up by the atoms' potentials in each slab's middle, and followed to the interface along any field there. The spin–orbit shifts of TlI are HSE06's own, on that build. They're how far the whole zone's edges move, against the mean potential, when the coupling is turned on. The spin–orbit shifts of BAs are from r²SCAN in VASP.", "check_against_measurements": {"summary": "The valence offsets were compared with published measurements on 103 pairs, whatever face was measured, and the conduction offsets on 40, many of them derived from measured gaps. They were 0.91 and 0.93 eV off (root mean square). Half of the valence offsets were within 0.38 eV, but 19 missed by over 1 eV, and the worst by 3.9 eV. Sorted afterwards, those with a face that is said to be made neutral by a partly filled plane, or with a warning of a field, did no better than predicting no change, and those with a gap of over 6 eV were about 1.2 eV off. The work and the dipole are unchecked. About a fifth of the library was added after this comparison: most of its magnets, ordered alloys and semimetals, every crystal of over 24 atoms, and those with Pr, Nd or a noble gas.", "properties": {"valence offset": {"bar": "missed, with a mean error in a change of 0.92 eV, against a bar of 0.35 and 1.76 for predicting no change", "least_change_taken_as_resolved": "0.95 eV"}, "conduction offset": {"bar": "missed, with a mean error in a change of 0.70 eV, against a bar of 0.35 and 1.42 for predicting no change", "least_change_taken_as_resolved": "0.95 eV"}}}, "known_limit": "Our DFT code often warns that a k-mesh, which is shifted off Γ, lacks the crystal's symmetry. For 107 bulk crystals with that warning, the HSE06 gaps were within 0.1 eV of VASP's. Its effect on the slabs is untested.", "warnings": ["Nothing tests how far the two crystals would react in time, or whether this interface could be grown. Other faces, endings or oxygen contents can give very different values."], "caution": "Some of these results are doubtful; see the notes after them.", "substrate": {"formula": "TlI", "space_group": "Cmcm", "lattice_lengths_A": [4.593, 12.852, 5.215], "face": "(010)", "cells_in_the_ending": 1, "outer_planes_before_relaxing": "Tl, I at 0.4 Å", "on_the_relaxed_bare_face": "each element's outermost atom lies at a depth of 0.0 Å for Tl and 0.3 Å for I", "hse06_gap_eV": 2.14, "r2scan_rvv10_gap_without_spin_orbit_coupling_eV": 2.4, "spin_orbit_coupling_included": true, "bare_ionisation_energy_eV": 5.28, "bare_electron_affinity_eV": 3.14}, "film": {"formula": "BAs", "space_group": "F-43m", "lattice_lengths_A": [4.78, 4.78, 4.78], "face": "(110)", "cells_in_the_ending": 1, "outer_planes_before_relaxing": "BAs, BAs at 1.7 Å", "on_the_relaxed_bare_face": "each element's outermost atom lies at a depth of 0.0 Å for As and 0.5 Å for B", "note": "The lattice lengths are the unstrained crystal's, and the bare levels the strained film's.", "hse06_gap_eV": 1.75, "r2scan_rvv10_gap_without_spin_orbit_coupling_eV": 1.34, "spin_orbit_coupling_included": true, "bare_ionisation_energy_eV": 5.41, "bare_electron_affinity_eV": 3.66}, "fit": "3 cells of BAs(110) on 2 of TlI(010), with [001] along [100], in 47.9 Å² and 108 atoms; the film is strained by +2.9% and −3.9% in the plane and +1.0% along its normal", "values": {"valence_offset_eV": 1.27, "conduction_offset_eV": 0.88, "work_of_separation_J_per_m2": 0.32, "shortest_distance_across_A": 2.4, "interface_dipole_eV": 1.41, "alignment": "staggered (type II), with the lower conduction edge in TlI and the higher valence edge in BAs"}, "standard_errors": {}, "definitions": {"valence_offset_eV": "The film's valence edge less the substrate's.", "conduction_offset_eV": "The film's conduction edge less the substrate's.", "work_of_separation_J_per_m2": "The energy to part the interface into two relaxed slabs, with the film still strained.", "shortest_distance_across_A": "The shortest distance between an atom of the substrate and one of the film.", "interface_dipole_eV": "How far joining raises the film's levels against the substrate's, from where a common vacuum level puts them."}, "search": ["the learned potential PET-MAD, with D3's dispersion, relaxed 32 placings, and has a work of separation of 0.36 J/m² for this one", "TlI ends, before relaxing and in one cell of its face, in Tl, I at 0.4 Å", "BAs ends, before relaxing and in one cell of its face, in BAs, BAs at 1.7 Å"], "other_endings": [], "bonding": "shortest distance across 2.40 Å (B–I, the film's atom first); contacts within 1.17 times their covalent radii and 0.7 Å of both atoms' shortest: B–I 2.1 per nm² at 2.40 Å", "structure": {"cell_A": [[4.593, 0.0, 0.0], [0.0, 10.43, 0.0], [0.0, 0.0, 56.0]], "symbols": "Tl I I Tl Tl I I Tl Tl I I Tl Tl I I Tl Tl I I Tl Tl I I Tl B As B As B As B As B As B As B As B As B As B As B As B As B As B As B As B As B As B As B As B As B As B As B As B As B As B As B As B As B As B As B As B As B As B As B As B As B As B As B As B As B As B As", "substrate_atoms": 24, "positions_from_the_learned_potential_A": [[2.29, 3.9, 6.93], [4.59, 1.3, 7.28], [2.3, 3.92, 10.24], [0.0, 1.31, 10.6], [4.59, 3.91, 13.34], [2.3, 1.3, 13.74], [0.0, 3.91, 16.66], [2.3, 1.3, 17.06], [2.3, 3.92, 19.82], [4.59, 1.24, 20.17], [2.39, 3.91, 23.12], [0.1, 1.48, 23.7], [2.29, 9.11, 6.93], [4.59, 6.52, 7.28], [2.3, 9.13, 10.24], [0.0, 6.52, 10.6], [4.59, 9.13, 13.34], [2.3, 6.52, 13.74], [0.0, 9.13, 16.66], [2.3, 6.52, 17.06], [2.29, 9.13, 19.55], [4.59, 6.6, 20.23], [2.58, 9.23, 24.54], [0.06, 6.34, 23.78], [3.83, 0.57, 48.56], [2.86, 9.26, 49.07], [1.8, 9.26, 47.21], [0.68, 0.57, 47.19], [4.1, 0.57, 45.47], [2.95, 9.26, 45.49], [1.81, 9.26, 43.78], [0.66, 0.57, 43.78], [4.1, 0.57, 42.08], [2.96, 9.26, 42.08], [1.81, 9.26, 40.37], [0.66, 0.57, 40.37], [4.1, 0.57, 38.66], [2.96, 9.26, 38.66], [1.81, 9.26, 36.96], [0.66, 0.57, 36.96], [4.1, 0.57, 35.25], [2.96, 9.26, 35.25], [1.81, 9.26, 33.55], [0.66, 0.57, 33.54], [4.1, 0.57, 31.84], [2.96, 9.26, 31.84], [1.81, 9.26, 30.11], [0.66, 0.57, 30.14], [4.09, 0.57, 28.43], [2.96, 9.26, 28.37], [1.71, 9.26, 26.72], [0.58, 0.61, 26.66], [3.83, 4.05, 48.56], [2.86, 2.31, 49.07], [1.8, 2.31, 47.21], [0.68, 4.05, 47.19], [4.1, 4.05, 45.47], [2.95, 2.31, 45.49], [1.81, 2.31, 43.78], [0.66, 4.05, 43.78], [4.1, 4.05, 42.08], [2.96, 2.31, 42.08], [1.81, 2.31, 40.37], [0.66, 4.05, 40.37], [4.1, 4.05, 38.66], [2.96, 2.31, 38.66], [1.81, 2.31, 36.96], [0.66, 4.05, 36.96], [4.1, 4.05, 35.25], [2.96, 2.31, 35.25], [1.81, 2.31, 33.55], [0.66, 4.05, 33.54], [4.1, 4.05, 31.84], [2.96, 2.31, 31.84], [1.8, 2.31, 30.16], [0.67, 4.05, 30.15], [4.11, 4.05, 28.44], [2.98, 2.32, 28.45], [1.55, 2.33, 27.07], [0.57, 4.05, 26.58], [3.83, 7.53, 48.56], [2.86, 5.79, 49.07], [1.8, 5.78, 47.21], [0.68, 7.52, 47.19], [4.1, 7.52, 45.47], [2.95, 5.79, 45.49], [1.81, 5.78, 43.78], [0.66, 7.52, 43.78], [4.1, 7.52, 42.08], [2.96, 5.79, 42.08], [1.81, 5.78, 40.37], [0.66, 7.52, 40.37], [4.1, 7.52, 38.66], [2.96, 5.79, 38.66], [1.81, 5.78, 36.96], [0.66, 7.52, 36.96], [4.1, 7.52, 35.25], [2.96, 5.79, 35.25], [1.81, 5.78, 33.55], [0.66, 7.52, 33.54], [4.1, 7.52, 31.84], [2.96, 5.79, 31.84], [1.79, 5.78, 30.16], [0.66, 7.53, 30.14], [4.09, 7.52, 28.44], [2.98, 5.78, 28.46], [1.55, 5.77, 27.08], [0.58, 7.48, 26.67]], "relaxed_positions_A": [[2.29, 3.9, 6.93], [4.59, 1.3, 7.28], [2.3, 3.92, 10.24], [0.0, 1.31, 10.6], [4.59, 3.91, 13.34], [2.3, 1.3, 13.74], [0.0, 3.91, 16.66], [2.3, 1.3, 17.06], [2.3, 3.93, 19.82], [4.59, 1.25, 20.12], [2.36, 3.95, 23.1], [0.04, 1.48, 23.64], [2.29, 9.11, 6.93], [4.59, 6.52, 7.28], [2.3, 9.13, 10.24], [0.0, 6.52, 10.6], [4.59, 9.13, 13.34], [2.3, 6.52, 13.74], [0.0, 9.13, 16.66], [2.3, 6.52, 17.06], [2.29, 9.13, 19.61], [4.6, 6.6, 20.16], [2.56, 9.22, 24.5], [0.02, 6.39, 23.71], [3.84, 0.57, 48.57], [2.87, 9.26, 49.09], [1.82, 9.26, 47.23], [0.69, 0.56, 47.2], [4.11, 0.56, 45.48], [2.97, 9.26, 45.5], [1.82, 9.26, 43.8], [0.68, 0.56, 43.8], [4.12, 0.56, 42.09], [2.98, 9.26, 42.09], [1.82, 9.26, 40.38], [0.68, 0.56, 40.38], [4.12, 0.56, 38.68], [2.98, 9.26, 38.68], [1.82, 9.26, 36.97], [0.68, 0.56, 36.97], [4.12, 0.56, 35.26], [2.98, 9.26, 35.26], [1.82, 9.26, 33.56], [0.68, 0.56, 33.56], [4.12, 0.56, 31.85], [2.98, 9.26, 31.85], [1.83, 9.26, 30.12], [0.67, 0.56, 30.14], [4.11, 0.57, 28.43], [2.97, 9.26, 28.38], [1.7, 9.25, 26.75], [0.58, 0.6, 26.62], [3.84, 4.04, 48.57], [2.87, 2.3, 49.09], [1.82, 2.3, 47.23], [0.69, 4.04, 47.2], [4.11, 4.04, 45.48], [2.97, 2.3, 45.5], [1.82, 2.3, 43.8], [0.68, 4.04, 43.8], [4.12, 4.04, 42.09], [2.98, 2.3, 42.09], [1.82, 2.3, 40.38], [0.68, 4.04, 40.38], [4.12, 4.04, 38.68], [2.98, 2.3, 38.68], [1.82, 2.3, 36.97], [0.68, 4.04, 36.97], [4.12, 4.04, 35.26], [2.98, 2.3, 35.26], [1.82, 2.3, 33.56], [0.68, 4.04, 33.56], [4.12, 4.04, 31.85], [2.98, 2.3, 31.85], [1.81, 2.3, 30.17], [0.68, 4.04, 30.15], [4.12, 4.04, 28.45], [2.99, 2.31, 28.47], [1.55, 2.32, 27.09], [0.56, 4.04, 26.57], [3.84, 7.52, 48.57], [2.87, 5.78, 49.09], [1.82, 5.78, 47.23], [0.69, 7.52, 47.2], [4.11, 7.52, 45.48], [2.97, 5.78, 45.5], [1.82, 5.78, 43.8], [0.68, 7.52, 43.8], [4.12, 7.52, 42.09], [2.98, 5.78, 42.09], [1.82, 5.78, 40.38], [0.68, 7.52, 40.38], [4.12, 7.52, 38.68], [2.98, 5.78, 38.68], [1.82, 5.78, 36.97], [0.68, 7.52, 36.97], [4.12, 7.52, 35.26], [2.98, 5.78, 35.26], [1.82, 5.78, 33.56], [0.68, 7.52, 33.56], [4.12, 7.52, 31.85], [2.98, 5.78, 31.85], [1.81, 5.78, 30.18], [0.68, 7.52, 30.14], [4.11, 7.51, 28.44], [2.99, 5.77, 28.47], [1.55, 5.76, 27.1], [0.57, 7.48, 26.63]], "largest_force_eV_per_A": 0.029}, "notes_on_the_results": {"warnings": ["The joined cell has rearranged, moving an atom of I in TlI by 1.4 Å, and another search could end elsewhere.", "The comparison with measurements had no search of the whole zone, and took every spin–orbit shift from r²SCAN, so it doesn't test how the edges of TlI are found here."]}, "run_times": ["structure search with the learned potential PET-MAD and D3 (108 atoms): 245 s on 16 vCPUs (AMD EPYC).", "r²SCAN+rVV10 potentials and edges of a bulk crystal in our DFT code, 2 runs (2 to 4 atoms): 4 to 6 s each on 16 vCPUs (AMD EPYC).", "HSE06 band edges of a bulk crystal in our DFT code, 2 runs (2 to 4 atoms): 8 to 13 s each on 16 vCPUs (AMD EPYC, Intel Xeon).", "r²SCAN+rVV10 relaxation of a slab in our DFT code, 3 runs (24 to 108 atoms): 25 to 476 s each on 16 vCPUs (Intel Xeon).", "r²SCAN+rVV10 single point of a slab in our DFT code, 3 runs (24 to 108 atoms): 19 to 295 s each on 16 vCPUs (Intel Xeon).", "HSE06 band edges of TlI, at listed points and over the zone, in our DFT code (4 atoms): 14 s on 16 vCPUs (Intel Xeon).", "HSE06 band edges of TlI over the zone, without and with spin–orbit coupling, each started from r²SCAN, in our DFT code (4 atoms): 87 s on 16 vCPUs (Intel Xeon).", "HSE06 band edges of BAs, at listed points and over the zone, in our DFT code (2 atoms): 9 s on 16 vCPUs (AMD EPYC)."]}